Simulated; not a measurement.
{"material": "amorphous Si₆₀Al₄₀ oxide", "family": "silicate, aluminate and oxynitride glasses", "design": {"Al": 40, "Mg": 0, "Sr": 0, "La": 0, "Y": 0, "Sc": 0, "Ta": 0, "Ti": 0, "nitrogen": 0}, "nominal_atomic_percent": {"Si": 21.43, "Al": 14.29, "O": 64.29}, "method": "One small cell of this glass, which a learned potential quenched from the melt. r²SCAN in the DFT code relaxed the atoms without spin, in a cell whose volume the potential had set, and HSE06 was run on the result. A gap lies between a cell's highest filled and lowest empty levels at Γ, so tail and defect states count. The formation energy is from the elements' crystals and O₂ and N₂ molecules, with no correction. The quench is many orders of magnitude faster than any real melt's, and the glass has no hydrogen or pores, so a deposited film may be denser or lighter. This composition may crystallise or unmix when it is really melted.", "check_against_measurements": "None of these values has been checked against measurements.", "atoms_in_the_cell": {"Al": 12, "O": 54, "Si": 18}, "shows_crystalline_order": false, "formation_energy_ev_per_atom": -2.94, "r2scan_gap_ev": 4.568, "hse06_gap_ev": 5.664, "relaxation": {"converged": true, "steps": 6, "energy_change_ev": -0.098, "largest_force_left_ev_per_angstrom": 0.013}, "structure_from_the_learned_potential": {"cubic_cell_side_angstrom": 10.566, "positions_angstrom": {"Al": [[7.408, 8.305, 2.501], [0.778, 2.522, 8.732], [0.047, 5.684, 8.309], [4.42, 7.321, 8.769], [8.478, 5.406, 2.125], [10.1, 7.605, 2.069], [5.441, 4.795, 8.815], [0.561, 4.623, 0.672], [8.457, 3.854, 7.774], [3.983, 1.729, 7.51], [9.548, 4.427, 4.681], [0.283, 8.484, 5.171]], "O": [[10.168, 1.366, 9.599], [8.672, 4.9, 6.18], [8.836, 9.128, 1.699], [4.3, 3.962, 9.79], [3.5, 1.596, 3.556], [1.256, 0.867, 4.728], [10.173, 3.957, 8.402], [1.59, 3.451, 10.238], [7.591, 10.29, 8.742], [1.87, 7.488, 5.139], [7.251, 2.348, 4.883], [10.208, 5.708, 1.784], [5.485, 6.341, 9.803], [8.25, 2.144, 7.955], [5.586, 3.11, 2.967], [3.327, 7.046, 3.164], [6.684, 8.745, 3.99], [4.638, 7.845, 5.379], [1.305, 5.903, 7.17], [7.018, 4.474, 8.375], [9.337, 0.776, 5.873], [7.078, 7.145, 6.176], [2.893, 7.45, 9.643], [4.637, 5.87, 7.528], [4.914, 5.664, 1.678], [3.493, 0.84, 6.106], [5.262, 8.78, 8.52], [5.694, 4.602, 5.159], [0.875, 8.004, 0.968], [3.198, 4.208, 2.906], [8.115, 1.459, 0.17], [3.146, 5.223, 5.439], [9.95, 3.306, 0.989], [8.544, 7.011, 2.859], [9.602, 7.36, 5.518], [9.763, 2.779, 4.356], [9.151, 6.583, 7.996], [6.304, 7.857, 1.265], [0.54, 5.2, 4.682], [5.319, 0.858, 8.16], [0.849, 1.724, 7.209], [7.918, 4.494, 3.578], [3.632, 2.345, 1.096], [7.352, 5.418, 0.844], [8.609, 0.517, 3.452], [3.085, 9.607, 4.131], [6.393, 9.675, 6.41], [0.661, 5.95, 9.916], [10.557, 9.03, 3.434], [2.265, 5.761, 1.126], [4.369, 3.399, 7.071], [2.826, 1.925, 8.921], [0.597, 9.633, 6.408], [10.392, 0.702, 1.611]], "Si": [[4.004, 2.804, 2.628], [8.576, 6.606, 6.489], [0.394, 0.65, 6.128], [9.678, 1.781, 0.612], [9.665, 10.208, 2.61], [8.709, 1.617, 4.655], [4.469, 4.776, 6.256], [6.564, 3.646, 4.157], [6.058, 6.36, 0.765], [3.446, 5.689, 2.288], [2.868, 0.603, 4.664], [3.184, 2.916, 10.199], [3.332, 8.047, 4.441], [6.101, 10.045, 7.983], [1.739, 6.996, 0.078], [1.659, 5.832, 5.624], [8.351, 1.1, 9.131], [6.224, 8.372, 5.471]]}}, "structure_relaxed_by_dft": {"cubic_cell_side_angstrom": 10.566, "positions_angstrom": {"Al": [[7.392, 8.322, 2.494], [0.805, 2.493, 8.728], [0.035, 5.692, 8.324], [4.434, 7.326, 8.781], [8.466, 5.392, 2.119], [10.076, 7.607, 2.051], [5.461, 4.793, 8.821], [0.559, 4.608, 0.684], [8.47, 3.846, 7.795], [3.979, 1.704, 7.486], [9.56, 4.426, 4.694], [0.274, 8.505, 5.185]], "O": [[10.17, 1.363, 9.596], [8.712, 4.905, 6.197], [8.824, 9.148, 1.698], [4.281, 3.971, 9.759], [3.511, 1.599, 3.548], [1.242, 0.887, 4.699], [10.19, 3.959, 8.415], [1.593, 3.44, 10.273], [7.597, 10.288, 8.757], [1.869, 7.488, 5.151], [7.238, 2.348, 4.888], [10.206, 5.685, 1.806], [5.501, 6.336, 9.8], [8.235, 2.141, 7.976], [5.593, 3.113, 2.954], [3.353, 7.032, 3.182], [6.702, 8.751, 3.998], [4.642, 7.89, 5.38], [1.286, 5.906, 7.175], [7.036, 4.494, 8.369], [9.332, 0.751, 5.855], [7.091, 7.154, 6.183], [2.897, 7.439, 9.649], [4.643, 5.858, 7.53], [4.911, 5.66, 1.663], [3.469, 0.813, 6.091], [5.268, 8.783, 8.522], [5.693, 4.604, 5.155], [0.865, 8.0, 0.971], [3.203, 4.2, 2.903], [8.128, 1.439, 0.18], [3.141, 5.22, 5.452], [9.938, 3.297, 0.99], [8.527, 7.014, 2.813], [9.616, 7.351, 5.522], [9.756, 2.775, 4.362], [9.148, 6.602, 8.015], [6.294, 7.854, 1.264], [0.562, 5.185, 4.666], [5.322, 0.863, 8.171], [0.821, 1.758, 7.171], [7.925, 4.494, 3.586], [3.657, 2.352, 1.074], [7.344, 5.392, 0.839], [8.589, 0.528, 3.443], [3.049, 9.601, 4.119], [6.41, 9.692, 6.417], [0.657, 5.947, 9.938], [10.524, 9.031, 3.444], [2.266, 5.768, 1.142], [4.368, 3.374, 7.041], [2.796, 1.945, 8.897], [0.618, 9.656, 6.404], [10.395, 0.712, 1.63]], "Si": [[4.012, 2.796, 2.608], [8.585, 6.611, 6.509], [0.392, 0.663, 6.105], [9.687, 1.766, 0.607], [9.652, 10.218, 2.609], [8.693, 1.614, 4.658], [4.47, 4.764, 6.262], [6.561, 3.644, 4.153], [6.066, 6.361, 0.76], [3.456, 5.682, 2.29], [2.848, 0.604, 4.646], [3.185, 2.92, 10.18], [3.331, 8.054, 4.446], [6.112, 10.052, 7.991], [1.741, 6.993, 0.082], [1.655, 5.834, 5.637], [8.356, 1.095, 9.14], [6.243, 8.388, 5.48]]}}, "run_times": ["a learned potential's quench at 7 K/ps in LAMMPS, 4 melts to a run, 4 runs (398 to 403 atoms): 3,095 to 5,134 s each on 4 vCPUs (AMD EPYC).", "a learned potential's quench of 6 small cells in LAMMPS (81 atoms): 292 s on 4 vCPUs (AMD EPYC).", "r²SCAN relaxation, 6 runs (81 to 84 atoms): 27 to 117 s each on 16 vCPUs (Intel Xeon).", "r²SCAN single point, 6 runs (81 to 84 atoms): 7 to 15 s each on 16 vCPUs (AMD EPYC, Intel Xeon).", "HSE06 single point, 6 runs (81 to 84 atoms): 15 to 70 s each on 16 vCPUs (AMD EPYC, Intel Xeon)."]}